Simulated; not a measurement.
{"material": "amorphous Al₆₀Ta₃₀Si₁₀ oxide", "family": "silicate, aluminate and oxynitride glasses", "design": {"Al": 60, "Mg": 0, "Sr": 0, "La": 0, "Y": 0, "Sc": 0, "Ta": 30, "Ti": 0, "nitrogen": 0}, "nominal_atomic_percent": {"Al": 21.05, "Ta": 10.53, "Si": 3.51, "O": 64.91}, "method": "One small cell of this glass, which a learned potential quenched from the melt. r²SCAN in the DFT code relaxed the atoms without spin, in a cell whose volume the potential had set, and HSE06 was run on the result. A gap lies between a cell's highest filled and lowest empty levels at Γ, so tail and defect states count. The formation energy is from the elements' crystals and O₂ and N₂ molecules, with no correction. The quench is many orders of magnitude faster than any real melt's, and the glass has no hydrogen or pores, so a deposited film may be denser or lighter. This composition may crystallise or unmix when it is really melted.", "check_against_measurements": "None of these values has been checked against measurements.", "atoms_in_the_cell": {"Al": 16, "O": 50, "Si": 3, "Ta": 8}, "shows_crystalline_order": false, "formation_energy_ev_per_atom": -3.06, "r2scan_gap_ev": 3.908, "hse06_gap_ev": 5.067, "relaxation": {"converged": true, "steps": 10, "energy_change_ev": -0.148, "largest_force_left_ev_per_angstrom": 0.029}, "structure_from_the_learned_potential": {"cubic_cell_side_angstrom": 10.093, "positions_angstrom": {"Al": [[3.303, 9.892, 9.875], [1.318, 1.348, 1.855], [4.266, 7.399, 6.809], [2.553, 2.061, 7.985], [6.189, 9.164, 0.226], [5.173, 0.366, 7.468], [6.783, 9.672, 2.791], [8.97, 8.522, 8.447], [6.206, 6.832, 2.334], [0.5, 9.617, 4.45], [9.258, 9.571, 1.188], [9.066, 7.529, 3.564], [9.722, 6.769, 6.324], [9.807, 6.523, 0.647], [1.813, 8.981, 7.356], [3.699, 9.725, 2.615]], "O": [[4.993, 0.019, 9.288], [7.032, 5.252, 2.518], [2.121, 5.95, 3.419], [6.971, 0.753, 4.023], [6.219, 7.295, 0.587], [1.161, 2.65, 8.937], [8.379, 6.845, 7.629], [5.548, 6.501, 7.596], [0.308, 8.112, 7.468], [3.568, 4.228, 1.749], [8.575, 6.116, 4.833], [1.249, 6.299, 9.987], [7.546, 9.944, 1.188], [8.194, 2.78, 9.641], [2.752, 8.475, 3.356], [3.757, 2.773, 9.08], [3.571, 6.805, 5.373], [4.167, 0.634, 3.987], [8.756, 3.456, 2.123], [9.313, 2.722, 6.93], [1.817, 9.869, 5.811], [7.3, 7.989, 3.186], [1.741, 2.693, 6.426], [0.065, 0.894, 0.686], [9.171, 0.178, 8.315], [2.85, 0.584, 1.322], [2.786, 7.511, 7.914], [9.342, 0.532, 5.255], [9.441, 8.193, 0.102], [0.251, 3.826, 4.49], [4.697, 9.033, 6.697], [1.216, 3.079, 1.932], [3.706, 5.7, 9.538], [8.41, 5.609, 10.069], [3.872, 1.474, 6.795], [9.555, 6.251, 2.393], [4.65, 6.69, 2.996], [3.119, 3.106, 4.317], [5.266, 9.413, 1.881], [7.158, 8.591, 8.863], [9.724, 9.122, 2.822], [0.026, 7.941, 4.955], [1.445, 0.894, 3.606], [0.401, 5.189, 6.671], [6.673, 1.116, 6.903], [6.174, 4.814, 9.481], [2.279, 0.239, 8.482], [7.69, 3.335, 4.785], [5.861, 3.107, 1.105], [3.071, 8.23, 0.226]], "Si": [[2.639, 6.916, 9.501], [0.405, 3.661, 6.176], [3.319, 7.033, 3.816]], "Ta": [[7.486, 4.014, 0.825], [7.818, 1.524, 5.485], [4.459, 4.058, 0.072], [6.893, 6.603, 8.844], [9.602, 1.87, 8.853], [2.234, 4.118, 3.058], [8.59, 4.576, 3.703], [2.892, 1.322, 5.095]]}}, "structure_relaxed_by_dft": {"cubic_cell_side_angstrom": 10.093, "positions_angstrom": {"Al": [[3.298, 9.871, 9.875], [1.309, 1.376, 1.855], [4.264, 7.391, 6.799], [2.557, 2.056, 7.971], [6.188, 9.173, 0.223], [5.191, 0.325, 7.45], [6.779, 9.651, 2.786], [8.99, 8.529, 8.468], [6.201, 6.815, 2.32], [0.487, 9.621, 4.451], [9.252, 9.582, 1.203], [9.05, 7.511, 3.578], [9.727, 6.779, 6.344], [9.804, 6.516, 0.673], [1.831, 8.989, 7.345], [3.681, 9.713, 2.61]], "O": [[4.982, 0.004, 9.276], [7.033, 5.234, 2.475], [2.124, 5.95, 3.373], [6.943, 0.722, 4.041], [6.203, 7.323, 0.572], [1.166, 2.617, 8.947], [8.38, 6.874, 7.641], [5.551, 6.538, 7.629], [0.328, 8.121, 7.484], [3.688, 4.233, 1.767], [8.558, 6.1, 4.826], [1.235, 6.299, 9.988], [7.534, 9.944, 1.192], [8.178, 2.793, 9.618], [2.736, 8.476, 3.361], [3.787, 2.767, 9.051], [3.531, 6.8, 5.374], [4.137, 0.616, 4.007], [8.754, 3.427, 2.128], [9.32, 2.749, 6.952], [1.822, 9.867, 5.793], [7.292, 7.973, 3.167], [1.741, 2.727, 6.437], [0.046, 0.917, 0.71], [9.223, 0.189, 8.327], [2.839, 0.579, 1.321], [2.805, 7.522, 7.925], [9.325, 0.543, 5.277], [9.442, 8.193, 0.129], [0.218, 3.839, 4.519], [4.708, 9.017, 6.642], [1.257, 3.117, 1.903], [3.667, 5.661, 9.558], [8.402, 5.612, 10.084], [3.87, 1.45, 6.772], [9.551, 6.227, 2.416], [4.648, 6.699, 2.993], [3.121, 3.104, 4.293], [5.253, 9.407, 1.894], [7.167, 8.61, 8.863], [9.689, 9.126, 2.847], [0.008, 7.94, 4.964], [1.421, 0.918, 3.612], [0.421, 5.214, 6.693], [6.701, 1.077, 6.906], [6.165, 4.848, 9.522], [2.303, 0.228, 8.475], [7.66, 3.343, 4.783], [5.881, 3.057, 1.048], [3.072, 8.215, 0.254]], "Si": [[2.631, 6.912, 9.502], [0.415, 3.696, 6.192], [3.306, 7.03, 3.809]], "Ta": [[7.499, 4.003, 0.842], [7.799, 1.518, 5.466], [4.483, 4.05, 0.049], [6.903, 6.622, 8.854], [9.584, 1.908, 8.811], [2.313, 4.132, 3.001], [8.594, 4.565, 3.709], [2.878, 1.334, 5.084]]}}, "run_times": ["a learned potential's quench at 7 K/ps in LAMMPS, 4 melts to a run, 4 runs (399 atoms): 3,192 to 3,708 s each on 4 vCPUs (AMD EPYC).", "a learned potential's quench of 6 small cells in LAMMPS (77 atoms): 175 s on 4 vCPUs (AMD EPYC).", "r²SCAN relaxation, 6 runs (77 to 83 atoms): 42 to 90 s each on 16 vCPUs (Intel Xeon).", "r²SCAN single point, 6 runs (77 to 83 atoms): 8 to 14 s each on 16 vCPUs (Intel Xeon).", "HSE06 single point, 6 runs (77 to 83 atoms): 16 to 31 s each on 16 vCPUs (Intel Xeon)."]}